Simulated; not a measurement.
{"formula": "ZnTeO4", "space_group": "Pbcn", "property": "infrared spectrum", "method": {"name": "r²SCAN, from the harmonic vibrations at Γ and the Born charges", "program": "dft", "known_error": "In our tests of r²SCAN on 200 measured infrared and Raman lines of 41 crystals, half of the frequencies were within 1.6% and nine in ten within 7%, soft ones worst, but no intensity was compared with a measurement."}, "notes": ["By symmetry, the optical modes are 7Ag + 8B1g + 7B2g + 8B3g, seen in Raman spectra alone; 10B1u + 9B2u + 10B3u, seen in infrared spectra alone; and 10Au, seen in neither.", "Only a few kinds of bond are examined in naming a mode's motion, so it may also stretch others.", "The lines are at their harmonic, transverse frequencies. Stability away from Γ wasn't calculated. Intensities are areas, averaged over directions and for a mole of the formula as it's written. A relative one has the largest as 100, and is null where symmetry forbids the line. Brackets give the direction of the field that is absorbed. Only the main shares of the kinetic energy are given.", "The values leave out spin–orbit coupling.", "The remaining notes are on the crystal's structure and ground state.", "The gap of an oxide of Zn, Cd, In or tetravalent Sn in r²SCAN is often half the real one."], "caution": "Some of these results are doubtful; see the notes after them.", "values": {"infrared_active_lines": 29, "strongest_line_cm-1": 244, "its_intensity_km_per_mol": 561, "total_intensity_km_per_mol": 4219, "highest_polar_longitudinal_frequency_cm-1": 784, "lines": [{"frequency_cm-1": 79, "symmetry": "Ag", "relative_intensity": null, "raman_active": true, "kinetic_energy": "Te 78%, O 22%"}, {"frequency_cm-1": 84, "symmetry": "B1g", "relative_intensity": null, "raman_active": true, "kinetic_energy": "Te 77%, O 23%"}, {"frequency_cm-1": 93, "symmetry": "B1u (∥ c)", "relative_intensity": 4, "raman_active": false, "kinetic_energy": "Zn 85%"}, {"frequency_cm-1": 97, "symmetry": "Au", "relative_intensity": null, "raman_active": false, "kinetic_energy": "Zn 95%"}, {"frequency_cm-1": 120, "symmetry": "B3u (∥ a)", "relative_intensity": 0, "raman_active": false, "kinetic_energy": "Zn 70%, Te 24%"}, {"frequency_cm-1": 123, "symmetry": "B2u (∥ b)", "relative_intensity": 0, "raman_active": false, "kinetic_energy": "Zn 71%, Te 24%"}, {"frequency_cm-1": 123, "symmetry": "B3u (∥ a)", "relative_intensity": 6, "raman_active": false, "kinetic_energy": "Zn 70%, Te 25%"}, {"frequency_cm-1": 125, "symmetry": "B1u (∥ c)", "relative_intensity": 0, "raman_active": false, "kinetic_energy": "Zn 89%"}, {"frequency_cm-1": 128, "symmetry": "Au", "relative_intensity": null, "raman_active": false, "kinetic_energy": "Zn 94%"}, {"frequency_cm-1": 144, "symmetry": "B3g", "relative_intensity": null, "raman_active": true, "kinetic_energy": "O 97%"}, {"frequency_cm-1": 145, "symmetry": "B2u (∥ b)", "relative_intensity": 0, "raman_active": false, "kinetic_energy": "Zn 99%"}, {"frequency_cm-1": 158, "symmetry": "B1u (∥ c)", "relative_intensity": 0, "raman_active": false, "kinetic_energy": "O 91%"}, {"frequency_cm-1": 165, "symmetry": "B3u (∥ a)", "relative_intensity": 1, "raman_active": false, "kinetic_energy": "Zn 67%, Te 23%"}, {"frequency_cm-1": 172, "symmetry": "B3g", "relative_intensity": null, "raman_active": true, "kinetic_energy": "Te 70%, O 30%"}, {"frequency_cm-1": 198, "symmetry": "B1g", "relative_intensity": null, "raman_active": true, "kinetic_energy": "Te 80%, O 20%"}, {"frequency_cm-1": 202, "symmetry": "Au", "relative_intensity": null, "raman_active": false, "kinetic_energy": "Zn 82%"}, {"frequency_cm-1": 216, "symmetry": "Ag", "relative_intensity": null, "raman_active": true, "kinetic_energy": "O 96%"}, {"frequency_cm-1": 225, "symmetry": "B1u (∥ c)", "relative_intensity": 31, "raman_active": false, "kinetic_energy": "O 57%, Zn 34%"}, {"frequency_cm-1": 232, "symmetry": "B3g", "relative_intensity": null, "raman_active": true, "kinetic_energy": "O 57%, Te 43%"}, {"frequency_cm-1": 235, "symmetry": "B2u (∥ b)", "relative_intensity": 37, "raman_active": false, "kinetic_energy": "O 84%"}, {"frequency_cm-1": 244, "symmetry": "B3u (∥ a)", "relative_intensity": 100, "raman_active": false, "kinetic_energy": "O 56%, Te 27%, Zn 16%"}, {"frequency_cm-1": 248, "symmetry": "B2u (∥ b)", "relative_intensity": 36, "raman_active": false, "kinetic_energy": "Zn 70%, O 17%"}, {"frequency_cm-1": 251, "symmetry": "B1g", "relative_intensity": null, "raman_active": true, "kinetic_energy": "O 87%"}, {"frequency_cm-1": 254, "symmetry": "Au", "relative_intensity": null, "raman_active": false, "kinetic_energy": "O 90%"}, {"frequency_cm-1": 259, "symmetry": "B1u (∥ c)", "relative_intensity": 10, "raman_active": false, "kinetic_energy": "Zn 38%, Te 35%, O 28%"}, {"frequency_cm-1": 269, "symmetry": "B2g", "relative_intensity": null, "raman_active": true, "kinetic_energy": "O 76%, Te 24%"}, {"frequency_cm-1": 270, "symmetry": "B3u (∥ a)", "relative_intensity": 4, "raman_active": false, "kinetic_energy": "Zn 43%, O 42%, Te 15%"}, {"frequency_cm-1": 292, "symmetry": "Ag", "relative_intensity": null, "raman_active": true, "kinetic_energy": "O 89%"}, {"frequency_cm-1": 293, "symmetry": "B3u (∥ a)", "relative_intensity": 0, "raman_active": false, "kinetic_energy": "O 84%"}, {"frequency_cm-1": 294, "symmetry": "B2u (∥ b)", "relative_intensity": 44, "raman_active": false, "kinetic_energy": "O 91%"}, {"frequency_cm-1": 301, "symmetry": "B2g", "relative_intensity": null, "raman_active": true, "kinetic_energy": "Te 58%, O 42%"}, {"frequency_cm-1": 306, "symmetry": "B3g", "relative_intensity": null, "raman_active": true, "kinetic_energy": "O 55%, Te 45%"}, {"frequency_cm-1": 310, "symmetry": "B1g", "relative_intensity": null, "raman_active": true, "kinetic_energy": "O 92%"}, {"frequency_cm-1": 324, "symmetry": "B1u (∥ c)", "relative_intensity": 0, "raman_active": false, "kinetic_energy": "Te 49%, O 39%"}, {"frequency_cm-1": 325, "symmetry": "Au", "relative_intensity": null, "raman_active": false, "kinetic_energy": "Te 52%, O 29%, Zn 19%"}, {"frequency_cm-1": 338, "symmetry": "Ag", "relative_intensity": null, "raman_active": true, "kinetic_energy": "O 97%"}, {"frequency_cm-1": 374, "symmetry": "B1g", "relative_intensity": null, "raman_active": true, "kinetic_energy": "O 97%"}, {"frequency_cm-1": 390, "symmetry": "B2u (∥ b)", "relative_intensity": 73, "raman_active": false, "kinetic_energy": "O 89%"}, {"frequency_cm-1": 395, "symmetry": "B3g", "relative_intensity": null, "raman_active": true, "kinetic_energy": "O 94%"}, {"frequency_cm-1": 400, "symmetry": "Au", "relative_intensity": null, "raman_active": false, "kinetic_energy": "O 83%"}, {"frequency_cm-1": 402, "symmetry": "B3u (∥ a)", "relative_intensity": 35, "raman_active": false, "kinetic_energy": "O 94%"}, {"frequency_cm-1": 404, "symmetry": "B2g", "relative_intensity": null, "raman_active": true, "kinetic_energy": "O 90%"}, {"frequency_cm-1": 436, "symmetry": "B1u (∥ c)", "relative_intensity": 16, "raman_active": false, "kinetic_energy": "O 87%"}, {"frequency_cm-1": 457, "symmetry": "B2g", "relative_intensity": null, "raman_active": true, "kinetic_energy": "O 99%"}, {"frequency_cm-1": 462, "symmetry": "Au", "relative_intensity": null, "raman_active": false, "kinetic_energy": "O 97%"}, {"frequency_cm-1": 490, "symmetry": "Ag", "relative_intensity": null, "raman_active": true, "kinetic_energy": "O 99%"}, {"frequency_cm-1": 505, "symmetry": "B1u (∥ c)", "relative_intensity": 55, "raman_active": false, "kinetic_energy": "O 74%, Te 24%"}, {"frequency_cm-1": 509, "symmetry": "B2u (∥ b)", "relative_intensity": 39, "raman_active": false, "kinetic_energy": "O 95%"}, {"frequency_cm-1": 533, "symmetry": "Au", "relative_intensity": null, "raman_active": false, "kinetic_energy": "O 92%"}, {"frequency_cm-1": 537, "symmetry": "B3u (∥ a)", "relative_intensity": 22, "raman_active": false, "kinetic_energy": "O 97%"}, {"frequency_cm-1": 539, "symmetry": "B3g", "relative_intensity": null, "raman_active": true, "kinetic_energy": "O 89%", "motion": "stretches Te–O"}, {"frequency_cm-1": 548, "symmetry": "B2g", "relative_intensity": null, "raman_active": true, "kinetic_energy": "O 93%"}, {"frequency_cm-1": 550, "symmetry": "B1g", "relative_intensity": null, "raman_active": true, "kinetic_energy": "O 99%"}, {"frequency_cm-1": 600, "symmetry": "B2g", "relative_intensity": null, "raman_active": true, "kinetic_energy": "O 100%", "motion": "stretches Te–O"}, {"frequency_cm-1": 625, "symmetry": "B1u (∥ c)", "relative_intensity": 21, "raman_active": false, "kinetic_energy": "O 96%", "motion": "stretches Te–O"}, {"frequency_cm-1": 637, "symmetry": "B3g", "relative_intensity": null, "raman_active": true, "kinetic_energy": "O 97%", "motion": "stretches Te–O"}, {"frequency_cm-1": 643, "symmetry": "B1g", "relative_intensity": null, "raman_active": true, "kinetic_energy": "O 89%", "motion": "stretches Te–O"}, {"frequency_cm-1": 646, "symmetry": "B2u (∥ b)", "relative_intensity": 71, "raman_active": false, "kinetic_energy": "O 96%", "motion": "stretches Te–O"}, {"frequency_cm-1": 647, "symmetry": "Ag", "relative_intensity": null, "raman_active": true, "kinetic_energy": "O 97%", "motion": "stretches Te–O"}, {"frequency_cm-1": 658, "symmetry": "Au", "relative_intensity": null, "raman_active": false, "kinetic_energy": "O 99%", "motion": "stretches Te–O"}, {"frequency_cm-1": 670, "symmetry": "B3u (∥ a)", "relative_intensity": 87, "raman_active": false, "kinetic_energy": "O 94%", "motion": "stretches Te–O"}, {"frequency_cm-1": 713, "symmetry": "Ag", "relative_intensity": null, "raman_active": true, "kinetic_energy": "O 100%", "motion": "stretches Te–O"}, {"frequency_cm-1": 728, "symmetry": "B1g", "relative_intensity": null, "raman_active": true, "kinetic_energy": "O 92%", "motion": "stretches Te–O"}, {"frequency_cm-1": 729, "symmetry": "B1u (∥ c)", "relative_intensity": 55, "raman_active": false, "kinetic_energy": "O 87%", "motion": "stretches Te–O"}, {"frequency_cm-1": 730, "symmetry": "B2u (∥ b)", "relative_intensity": 2, "raman_active": false, "kinetic_energy": "O 99%", "motion": "stretches Te–O"}, {"frequency_cm-1": 732, "symmetry": "B3u (∥ a)", "relative_intensity": 1, "raman_active": false, "kinetic_energy": "O 88%", "motion": "stretches Te–O"}, {"frequency_cm-1": 764, "symmetry": "Au", "relative_intensity": null, "raman_active": false, "kinetic_energy": "O 100%", "motion": "stretches Te–O"}, {"frequency_cm-1": 765, "symmetry": "B2g", "relative_intensity": null, "raman_active": true, "kinetic_energy": "O 100%", "motion": "stretches Te–O"}, {"frequency_cm-1": 779, "symmetry": "B3g", "relative_intensity": null, "raman_active": true, "kinetic_energy": "O 82%, Te 18%", "motion": "stretches Te–O"}]}, "structure": {"cell": {"a": 4.678, "b": 5.569, "c": 10.332}, "sites": [["Zn", "4a", 0, 0, 0], ["Te", "4c", 0, 0.3085, 0.25], ["O", "8d", 0.1856, 0.2836, 0.0908], ["O", "8d", 0.2424, 0.046, 0.3244]], "relaxed_in": "r²SCAN", "starting_structure": "a guess, made by putting other elements into another crystal's structure, and relaxing or resizing it with learned potentials"}, "ground_state": {"method": "r²SCAN", "program": "dft", "energy_above_hull_meV_per_atom": 0, "magnetic_order": "none"}, "notes_on_the_results": {"notes": ["The second strongest line, at 670 cm⁻¹, is 87% as strong as the strongest, so a small error could make them change places.", "The Born charges, as means over directions and each element's atoms, are 2.53 for Zn, 5.35 for Te and −1.97 for O. A line's dipole needn't follow from the mean Born charges, since their principal values run from 1.89 to 3.08 for Zn, from 3.91 to 6.37 for Te and from −3.47 to −1.25 for O."]}, "run_times": {"this_property": ["r²SCAN DFPT Γ-point phonons, permittivity and Born charges with their ground state (24 atoms, 80 k-points, further k-points of its own for the field's response): 4.3 min on 16 vCPUs (Intel Xeon)."]}}